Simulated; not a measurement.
{"formula": "Rb3VO3Se", "space_group": "P2_1/m", "property": "band gap", "method": {"name": "HSE06, without phonons or spin–orbit coupling, but for the values that name the coupling", "program": "dft", "known_error": "In our tests on 25 oxides of early transition metals to which it gave 2 to 4 eV, HSE06 missed the measured gap, mostly an edge of absorption, by 0.4 eV on average, and was usually too wide."}, "notes": ["Coordinates of k are in the reciprocal axes of the conventional cell."], "structure": {"cell": {"a": 6.908, "b": 6.125, "c": 9.35, "beta": 102.79}, "sites": [["Rb", "2e", 0.175, 0.25, 0.0332], ["Rb", "2e", 0.2557, 0.25, 0.4997], ["Rb", "2e", 0.7182, 0.25, 0.2326], ["V", "2e", 0.8118, 0.25, 0.7054], ["O", "2e", 0.6971, 0.25, 0.5262], ["O", "4f", 0.0473, 0.5243, 0.2515], ["Se", "2e", 0.5693, 0.25, 0.8509]], "relaxed_in": "r²SCAN", "starting_structure": "a guess, made by putting other elements into another crystal's structure, and relaxing or resizing it with learned potentials"}, "values": {"band_gap_eV": 3.99, "gap_type": "indirect, but nearly direct", "valence_top_at": "zone-boundary point k = (0, 0, 0.5)", "conduction_bottom_at": "Γ", "least_direct_gap_eV": 4.01, "least_direct_gap_at": "Γ", "band_gap_with_spin_orbit_eV": 3.96}, "ground_state": {"method": "r²SCAN", "program": "dft", "energy_above_hull_meV_per_atom": 0, "band_gap_eV": 3.14, "magnetic_order": "none"}, "notes_on_the_results": {"notes": ["The gap with spin–orbit coupling is HSE06's, less the 0.03 eV that the coupling takes from the gap in r²SCAN on this structure."]}, "run_times": {"this_property": ["HSE06 single point with band energies (16 atoms, 18 k-points, bands at 6 k-points): 35 s on 16 vCPUs (Intel Xeon).", "r²SCAN+SOC single point with band energies (16 atoms, 24 k-points, with a search for the band edges over many further k-points): 19 s on 16 vCPUs (Intel Xeon).", "Together these used 14 vCPU-minutes.", "Of these, the runs added for a study of the band edges with spin–orbit coupling (methods run: r²SCAN+SOC) used 5.1 vCPU-minutes.", "A calculation may also rest on runs that weren't added for it."]}}